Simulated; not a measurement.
{"material": "Pnma Cr₃C₂(001) on Pnma ScAlO₃(001)", "family": "metals on semiconductors and insulators", "design": {"substrate": "ScAlO3", "film": "Cr3C2", "fit": 1}, "method": "One abrupt interface between two stoichiometric slabs in vacuum, at 0 K, with the film strained to the substrate. Indices are on the axes of each space group's standard setting. Each crystal was relaxed beforehand in r²SCAN+rVV10 in VASP. The learned potential PET-MAD ranked its faces and endings, and with D3 chose the arrangement, and but for magnetic metals and some other magnets set the film's thinning and inner displacements and each slab's far face, which DFT holds as they are. r²SCAN+rVV10 in our DFT code (PAW, 480 eV, dipole correction) relaxed up to 6 Å on each side of the interface, and the same atoms of each slab alone, for up to three pairs of endings. The values are those of the pair with the highest work of separation less the cost of its two cuts, which is the potential's less what the bare slabs gain in DFT. Band edges are those of the unstrained bulk crystals in HSE06, plus any spin–orbit shift from r²SCAN in VASP, lined up by the atoms' potentials in each slab's middle, and followed to the interface along any field there.", "check_against_measurements": {"summary": "The barriers were compared with published measurements on 249 pairs, whatever face was measured and with a pair's two barriers related by its measured gap, and were 0.45 eV off for electrons and 0.53 for holes (root mean square), with the largest misses on wide gaps. Their differences between two substrates under one metal beat predicting none, though for electrons only narrowly without the gaps of over 5 eV, but those between two metals on one substrate didn't: they were 0.44 eV off against 0.38, though 70% of those measured at 0.2 eV or more had the right sign. The works were compared with those of 62 pairs, mostly from liquid drops on ceramics or glass and then raised by 28% (the median by which the solid metals' calculated surface energies exceed their liquids' measured surface tensions), and were 0.76 J/m² too high on average, most of all on nitrides, SiC and diamond, and their differences were worse than predicting none (1.04 against 0.54 J/m²). The dipole is unchecked. Where two metals' barriers were calculated to differ by 0.65 eV or more, the measured difference was typically a third of that, so a ranking of metals is the calculation's, and may not hold in real contacts. The 25 electron barriers that were calculated at 0.6 eV or less, with 1.5 eV or more for holes, were 0.5 eV too low on average. About a fifth of the library was added after this comparison: most of its magnets, ordered alloys and semimetals, every crystal of over 24 atoms, and those with Pr, Nd or a noble gas. Eleven electron barriers with those metals, seven of them Cr's, were then 0.77 eV off, or 0.43 without Cr on BN, which was 2.2 eV too low. Three more were stopped unfinished.", "properties": {"electron barrier": {"bar": "missed, with an error in a change of substrate of 0.63 eV, against a bar of 0.40 and 1.31 for predicting no change", "least_change_taken_as_resolved": "0.65 eV"}, "hole barrier": {"bar": "missed, with an error in a change of substrate of 0.80 eV, against a bar of 0.40 and 1.71 for predicting no change", "least_change_taken_as_resolved": "0.8 eV"}}, "failed": {"a barrier's change between two metals on one substrate": "an error of 0.44 eV, against a bar of 0.40 and 0.38 for predicting no change", "work of separation": "an error in a change of 1.04 J/m², against a bar of 0.45 and 0.54 for predicting no change"}}, "known_limit": "Against measurements of liquid metals on crystals with a gap, this method's works of separation did worse than predicting no change. They are those of ideal, clean faces, and can be many times the measured ones, above all on diamond, SiC and nitrides.", "warnings": ["Cr₃C₂ is taken to have no magnetic order, and so has no spin here, whether or not r²SCAN would give it a moment.", "Nothing tests how far the two crystals would react in time, or whether this interface could be grown. Other faces, endings or oxygen contents can give very different values."], "substrate": {"formula": "ScAlO3", "space_group": "Pnma", "lattice_lengths_A": [5.224, 7.183, 4.926], "face": "(001)", "cells_in_the_ending": 1, "outer_planes_before_relaxing": "O₂, O at 0.4 Å, Sc₂Al₂ at 0.9 Å, O at 1.5 Å", "on_the_relaxed_bare_face": "each element's outermost atom lies at a depth of 0.0 Å for O, 0.7 Å for Sc and 0.9 Å for Al", "hse06_gap_eV": 6.54, "r2scan_rvv10_gap_without_spin_orbit_coupling_eV": 5.15, "spin_orbit_coupling_included": false, "bare_ionisation_energy_eV": 7.71, "bare_electron_affinity_eV": 1.18}, "film": {"formula": "Cr3C2", "space_group": "Pnma", "lattice_lengths_A": [5.432, 2.79, 11.383], "face": "(001)", "cells_in_the_ending": 1, "outer_planes_before_relaxing": "Cr, CrC at 0.4 Å, CrC at 1.8 Å, Cr at 2.2 Å", "on_the_relaxed_bare_face": "each element's outermost atom lies at a depth of 0.0 Å for Cr and 0.4 Å for C", "note": "The lattice lengths are the unstrained crystal's, and the bare levels the strained film's.", "bare_work_function_eV": 4.81}, "fit": "5 cells of Cr₃C₂(001) on 2 of ScAlO₃(001), with [100] along [100], in 75.0 Å² and 260 atoms; the film is strained by +3.0% and −3.8% in the plane and +0.7% along its normal", "values": {"electron_barrier_eV": 2.43, "hole_barrier_eV": 4.1, "work_of_separation_J_per_m2": 2.17, "shortest_distance_across_A": 1.94, "interface_dipole_eV": 1.2}, "standard_errors": {}, "definitions": {"electron_barrier_eV": "The substrate's conduction edge less the Fermi level.", "hole_barrier_eV": "The Fermi level less the substrate's valence edge.", "work_of_separation_J_per_m2": "The energy to part the interface into two relaxed slabs, with the film still strained.", "shortest_distance_across_A": "The shortest distance between an atom of the substrate and one of the film.", "interface_dipole_eV": "How far joining raises the film's levels against the substrate's, from where a common vacuum level puts them."}, "search": ["the learned potential PET-MAD, with D3's dispersion, relaxed 32 placings of 2 pairs of endings, and has a work of separation of 2.23 J/m² for this one", "ScAlO₃ ends, before relaxing and in one cell of its face, in O₂, O at 0.4 Å, Sc₂Al₂ at 0.9 Å, O at 1.5 Å", "Cr₃C₂ ends, before relaxing and in one cell of its face, in Cr, CrC at 0.4 Å, CrC at 1.8 Å, Cr at 2.2 Å"], "other_endings": ["in the same DFT with Cr₃C₂ ending in CrC, CrC at 0.9 Å, Cr at 2.3 Å, CrC at 2.7 Å, which ranks 0.31 J/m² behind: electron barrier 2.88 eV, hole barrier 3.66 eV, dipole +0.35 eV and work of separation 1.84 J/m², with a bare work function of 4.40 eV for Cr₃C₂ and Cr–O nearest across (its joined cell's furthest atom, of O, moved 0.57 Å)"], "bonding": "shortest distance across 1.94 Å (Cr–O, the film's atom first); contacts within 1.17 times their covalent radii and 0.7 Å of both atoms' shortest: Cr–O 13.3 per nm² at 1.94–2.12 Å, C–Sc 1.3 per nm² at 2.53 Å, Cr–Al 2.7 per nm² at 2.59 Å, Cr–Sc 1.3 per nm² at 2.95 Å", "structure": {"cell_A": [[5.224, 0.0, 0.0], [0.0, 14.366, 0.0], [0.0, 0.0, 44.8]], "symbols": "O O O Sc Al Al Sc O O O O O O Sc Al Al Sc O O O O O O Sc Al Al Sc O O O O O O Sc Al Al Sc O O O O O O Sc Al Al Sc O O O O O O Sc Al Al Sc O O O O O O Sc Al Al Sc O O O O O O Sc Al Al Sc O O O O O O Sc Al Al Sc O O O O O O Sc Al Al Sc O O O O O O Sc Al Al Sc O O O O O O Sc Al Al Sc O O O O O O Sc Al Al Sc O O O O O O Sc Al Al Sc O O O O O O Sc Al Al Sc O O O O O O Sc Al Al Sc O O O C Cr Cr C Cr Cr C C Cr Cr C Cr Cr C Cr Cr C C Cr Cr C Cr Cr C Cr Cr C C Cr Cr C Cr Cr C Cr Cr C C Cr Cr C Cr Cr C Cr Cr C C Cr Cr C Cr Cr C Cr Cr C C Cr Cr C Cr Cr C Cr Cr C C Cr Cr C Cr Cr C Cr Cr C C Cr Cr C Cr Cr C Cr Cr C C Cr Cr C Cr Cr C Cr Cr C C Cr Cr", "substrate_atoms": 160, "positions_from_the_learned_potential_A": [[0.85, 3.78, 7.24], [0.85, 7.0, 7.24], [2.44, 1.8, 7.54], [5.11, 5.39, 7.91], [2.49, 0.04, 8.09], [2.49, 3.55, 8.09], [0.34, 1.79, 7.97], [2.97, 5.39, 8.11], [4.16, 3.15, 8.98], [4.16, 0.44, 8.98], [1.63, 3.23, 9.67], [1.63, 0.36, 9.67], [0.25, 5.39, 9.91], [2.98, 1.8, 10.37], [5.21, 0.01, 10.5], [5.21, 3.58, 10.5], [2.22, 5.39, 10.68], [4.99, 1.8, 11.1], [3.64, 4.05, 11.47], [3.64, 6.72, 11.47], [1.02, 4.05, 12.04], [1.02, 6.72, 12.04], [2.39, 1.8, 12.39], [4.86, 5.39, 12.87], [2.61, 0.0, 12.98], [2.61, 3.59, 12.98], [0.36, 1.8, 13.08], [2.84, 5.39, 13.56], [4.21, 3.16, 13.92], [4.21, 0.43, 13.92], [1.59, 3.16, 14.5], [1.59, 0.43, 14.5], [0.22, 5.39, 14.86], [2.98, 1.8, 15.34], [0.0, 0.0, 15.44], [0.0, 3.59, 15.44], [2.25, 5.39, 15.55], [5.0, 1.8, 16.03], [3.63, 4.03, 16.38], [3.63, 6.75, 16.38], [1.02, 4.03, 16.96], [1.02, 6.75, 16.96], [2.39, 1.8, 17.32], [4.86, 5.39, 17.8], [2.61, 0.0, 17.9], [2.61, 3.59, 17.9], [0.36, 1.8, 18.01], [2.84, 5.39, 18.49], [4.21, 3.16, 18.85], [4.21, 0.43, 18.85], [1.59, 3.16, 19.43], [1.59, 0.43, 19.43], [0.22, 5.39, 19.78], [2.98, 1.8, 20.26], [0.0, 0.0, 20.37], [0.0, 3.59, 20.37], [2.25, 5.39, 20.47], [5.0, 1.8, 20.95], [3.62, 4.03, 21.3], [3.62, 6.74, 21.3], [1.01, 4.02, 21.89], [1.01, 6.76, 21.89], [2.38, 1.78, 22.29], [4.83, 5.38, 22.66], [2.64, 14.35, 22.89], [2.6, 3.58, 22.81], [0.36, 1.79, 22.88], [2.84, 5.39, 23.38], [4.22, 3.18, 23.67], [4.24, 0.45, 23.83], [1.58, 3.19, 24.35], [1.71, 0.39, 24.52], [0.24, 5.39, 24.79], [2.98, 1.9, 25.29], [0.07, 0.03, 25.26], [5.17, 3.62, 25.18], [2.33, 5.39, 25.35], [5.09, 1.88, 25.79], [3.51, 3.88, 25.97], [3.51, 6.9, 25.97], [0.85, 10.96, 7.24], [0.85, 14.18, 7.24], [2.44, 8.98, 7.54], [5.11, 12.57, 7.91], [2.49, 7.22, 8.09], [2.49, 10.73, 8.09], [0.34, 8.98, 7.97], [2.97, 12.57, 8.11], [4.16, 10.34, 8.98], [4.16, 7.62, 8.98], [1.63, 10.42, 9.67], [1.63, 7.55, 9.67], [0.25, 12.57, 9.91], [2.98, 8.98, 10.37], [5.21, 7.19, 10.5], [5.21, 10.77, 10.5], [2.22, 12.57, 10.68], [4.99, 8.98, 11.1], [3.64, 11.24, 11.47], [3.64, 13.91, 11.47], [1.02, 11.23, 12.04], [1.02, 13.91, 12.04], [2.39, 8.98, 12.39], [4.86, 12.57, 12.87], [2.61, 7.18, 12.98], [2.61, 10.77, 12.98], [0.36, 8.98, 13.08], [2.84, 12.57, 13.56], [4.21, 10.34, 13.92], [4.21, 7.62, 13.92], [1.59, 10.34, 14.5], [1.59, 7.62, 14.5], [0.22, 12.57, 14.86], [2.98, 8.98, 15.34], [0.0, 7.18, 15.44], [0.0, 10.77, 15.44], [2.25, 12.57, 15.55], [5.0, 8.98, 16.03], [3.63, 11.21, 16.38], [3.63, 13.93, 16.38], [1.02, 11.21, 16.96], [1.02, 13.93, 16.96], [2.39, 8.98, 17.32], [4.86, 12.57, 17.8], [2.61, 7.18, 17.9], [2.61, 10.77, 17.9], [0.36, 8.98, 18.01], [2.84, 12.57, 18.49], [4.21, 10.34, 18.85], [4.21, 7.62, 18.85], [1.59, 10.34, 19.43], [1.59, 7.62, 19.43], [0.22, 12.57, 19.78], [2.98, 8.98, 20.26], [0.0, 7.18, 20.37], [0.0, 10.77, 20.37], [2.25, 12.57, 20.47], [5.0, 8.98, 20.95], [3.64, 11.22, 21.35], [3.64, 13.92, 21.35], [1.02, 11.19, 21.95], [1.02, 13.95, 21.95], [2.38, 9.0, 22.29], [4.87, 12.57, 22.73], [2.6, 7.19, 22.81], [2.64, 10.79, 22.89], [0.36, 8.98, 22.88], [2.89, 12.57, 23.5], [4.25, 10.33, 23.82], [4.22, 7.6, 23.67], [1.72, 10.4, 24.53], [1.58, 7.58, 24.35], [0.29, 12.57, 24.74], [2.99, 8.87, 25.28], [5.18, 7.16, 25.18], [0.07, 10.75, 25.26], [2.28, 12.56, 25.53], [5.09, 8.9, 25.78], [3.9, 11.12, 26.48], [3.91, 14.03, 26.48], [3.38, 2.52, 37.56], [2.05, 1.08, 37.42], [4.58, 1.08, 37.0], [0.83, 2.52, 36.73], [2.98, 2.52, 35.5], [1.04, 1.08, 35.2], [4.3, 1.08, 34.99], [1.58, 2.52, 33.85], [4.82, 2.52, 33.64], [2.86, 1.08, 33.24], [4.93, 1.09, 32.13], [1.24, 2.53, 31.82], [3.85, 2.52, 31.25], [2.31, 1.08, 30.96], [0.25, 1.08, 29.87], [2.24, 2.49, 29.4], [4.2, 2.52, 29.15], [1.66, 1.0, 28.12], [3.62, 1.01, 28.0], [0.41, 2.4, 27.66], [3.38, 5.39, 37.56], [2.05, 3.95, 37.42], [4.58, 3.95, 37.0], [0.83, 5.39, 36.73], [2.98, 5.39, 35.5], [1.04, 3.95, 35.2], [4.3, 3.95, 34.99], [1.58, 5.39, 33.85], [4.82, 5.39, 33.64], [2.86, 3.96, 33.24], [4.93, 3.96, 32.11], [1.25, 5.39, 31.81], [3.87, 5.39, 31.24], [2.33, 3.95, 30.96], [0.24, 3.95, 29.81], [2.24, 5.39, 29.43], [4.2, 5.39, 29.12], [1.6, 3.91, 28.19], [3.6, 3.94, 27.88], [0.48, 5.4, 27.71], [3.38, 8.26, 37.56], [2.05, 6.83, 37.42], [4.58, 6.83, 37.0], [0.83, 8.26, 36.73], [2.98, 8.27, 35.5], [1.04, 6.83, 35.2], [4.3, 6.83, 34.99], [1.58, 8.27, 33.85], [4.82, 8.26, 33.64], [2.86, 6.83, 33.24], [4.93, 6.83, 32.11], [1.24, 8.26, 31.82], [3.86, 8.26, 31.25], [2.33, 6.83, 30.96], [0.24, 6.84, 29.82], [2.24, 8.29, 29.41], [4.2, 8.27, 29.15], [1.59, 6.88, 28.19], [3.59, 6.86, 27.87], [0.41, 8.39, 27.65], [3.38, 11.14, 37.56], [2.05, 9.7, 37.42], [4.58, 9.7, 37.0], [0.83, 11.14, 36.73], [2.98, 11.14, 35.5], [1.04, 9.7, 35.2], [4.3, 9.7, 34.99], [1.58, 11.14, 33.85], [4.82, 11.14, 33.64], [2.86, 9.7, 33.24], [4.93, 9.69, 32.13], [1.24, 11.12, 31.84], [3.83, 11.12, 31.3], [2.32, 9.71, 30.97], [0.25, 9.71, 29.86], [2.21, 11.2, 29.45], [4.17, 11.15, 29.33], [1.65, 9.78, 28.14], [3.61, 9.77, 28.0], [0.33, 11.23, 27.79], [3.38, 14.01, 37.56], [2.05, 12.57, 37.42], [4.58, 12.57, 37.0], [0.83, 14.01, 36.73], [2.98, 14.01, 35.5], [1.04, 12.57, 35.2], [4.3, 12.57, 34.99], [1.58, 14.01, 33.85], [4.82, 14.01, 33.64], [2.86, 12.58, 33.24], [4.92, 12.58, 32.12], [1.24, 14.03, 31.84], [3.83, 14.03, 31.3], [2.3, 12.58, 30.99], [0.24, 12.58, 29.95], [2.21, 13.96, 29.45], [4.17, 14.01, 29.33], [1.73, 12.57, 27.96], [3.69, 12.57, 27.95], [0.33, 13.93, 27.79]], "relaxed_positions_A": [[0.85, 3.78, 7.24], [0.85, 7.0, 7.24], [2.44, 1.8, 7.54], [5.11, 5.39, 7.91], [2.49, 0.04, 8.09], [2.49, 3.55, 8.09], [0.34, 1.79, 7.97], [2.97, 5.39, 8.11], [4.16, 3.15, 8.98], [4.16, 0.44, 8.98], [1.63, 3.23, 9.67], [1.63, 0.36, 9.67], [0.25, 5.39, 9.91], [2.98, 1.8, 10.37], [5.21, 0.01, 10.5], [5.21, 3.58, 10.5], [2.22, 5.39, 10.68], [4.99, 1.8, 11.1], [3.64, 4.05, 11.47], [3.64, 6.72, 11.47], [1.02, 4.05, 12.04], [1.02, 6.72, 12.04], [2.39, 1.8, 12.39], [4.86, 5.39, 12.87], [2.61, 0.0, 12.98], [2.61, 3.59, 12.98], [0.36, 1.8, 13.08], [2.84, 5.39, 13.56], [4.21, 3.16, 13.92], [4.21, 0.43, 13.92], [1.59, 3.16, 14.5], [1.59, 0.43, 14.5], [0.22, 5.39, 14.86], [2.98, 1.8, 15.34], [0.0, 0.0, 15.44], [0.0, 3.59, 15.44], [2.25, 5.39, 15.55], [5.0, 1.8, 16.03], [3.63, 4.03, 16.38], [3.63, 6.75, 16.38], [1.02, 4.03, 16.96], [1.02, 6.75, 16.96], [2.39, 1.8, 17.32], [4.86, 5.39, 17.8], [2.61, 0.0, 17.9], [2.61, 3.59, 17.9], [0.36, 1.8, 18.01], [2.84, 5.39, 18.49], [4.21, 3.16, 18.85], [4.21, 0.43, 18.85], [1.59, 3.16, 19.43], [1.59, 0.43, 19.43], [0.22, 5.39, 19.78], [2.98, 1.8, 20.26], [0.0, 0.0, 20.37], [0.0, 3.59, 20.37], [2.25, 5.39, 20.47], [5.0, 1.8, 20.95], [3.62, 4.02, 21.27], [3.62, 6.75, 21.27], [1.01, 4.03, 21.87], [1.01, 6.75, 21.87], [2.38, 1.78, 22.24], [4.83, 5.39, 22.65], [2.63, 14.35, 22.88], [2.6, 3.59, 22.8], [0.37, 1.8, 22.92], [2.84, 5.39, 23.34], [4.21, 3.16, 23.67], [4.23, 0.45, 23.8], [1.56, 3.18, 24.33], [1.67, 0.43, 24.44], [0.22, 5.39, 24.63], [2.99, 1.92, 25.25], [0.06, 0.03, 25.24], [5.15, 3.65, 25.2], [2.27, 5.39, 25.34], [5.07, 1.88, 25.81], [3.48, 3.9, 25.97], [3.48, 6.88, 25.97], [0.85, 10.96, 7.24], [0.85, 14.18, 7.24], [2.44, 8.98, 7.54], [5.11, 12.57, 7.91], [2.49, 7.22, 8.09], [2.49, 10.73, 8.09], [0.34, 8.98, 7.97], [2.97, 12.57, 8.11], [4.16, 10.34, 8.98], [4.16, 7.62, 8.98], [1.63, 10.42, 9.67], [1.63, 7.55, 9.67], [0.25, 12.57, 9.91], [2.98, 8.98, 10.37], [5.21, 7.19, 10.5], [5.21, 10.77, 10.5], [2.22, 12.57, 10.68], [4.99, 8.98, 11.1], [3.64, 11.24, 11.47], [3.64, 13.91, 11.47], [1.02, 11.23, 12.04], [1.02, 13.91, 12.04], [2.39, 8.98, 12.39], [4.86, 12.57, 12.87], [2.61, 7.18, 12.98], [2.61, 10.77, 12.98], [0.36, 8.98, 13.08], [2.84, 12.57, 13.56], [4.21, 10.34, 13.92], [4.21, 7.62, 13.92], [1.59, 10.34, 14.5], [1.59, 7.62, 14.5], [0.22, 12.57, 14.86], [2.98, 8.98, 15.34], [0.0, 7.18, 15.44], [0.0, 10.77, 15.44], [2.25, 12.57, 15.55], [5.0, 8.98, 16.03], [3.63, 11.21, 16.38], [3.63, 13.93, 16.38], [1.02, 11.21, 16.96], [1.02, 13.93, 16.96], [2.39, 8.98, 17.32], [4.86, 12.57, 17.8], [2.61, 7.18, 17.9], [2.61, 10.77, 17.9], [0.36, 8.98, 18.01], [2.84, 12.57, 18.49], [4.21, 10.34, 18.85], [4.21, 7.62, 18.85], [1.59, 10.34, 19.43], [1.59, 7.62, 19.43], [0.22, 12.57, 19.78], [2.98, 8.98, 20.26], [0.0, 7.18, 20.37], [0.0, 10.77, 20.37], [2.25, 12.57, 20.47], [5.0, 8.98, 20.95], [3.63, 11.22, 21.33], [3.63, 13.92, 21.33], [1.02, 11.21, 21.92], [1.02, 13.93, 21.92], [2.38, 8.99, 22.25], [4.87, 12.57, 22.74], [2.6, 7.19, 22.8], [2.63, 10.79, 22.88], [0.37, 8.97, 22.92], [2.88, 12.57, 23.49], [4.23, 10.33, 23.8], [4.21, 7.62, 23.67], [1.67, 10.35, 24.45], [1.56, 7.59, 24.33], [0.28, 12.57, 24.72], [2.99, 8.85, 25.25], [5.15, 7.12, 25.2], [0.06, 10.75, 25.24], [2.26, 12.57, 25.57], [5.07, 8.89, 25.81], [3.9, 11.12, 26.5], [3.9, 14.03, 26.5], [3.4, 2.51, 37.6], [2.07, 1.08, 37.46], [4.59, 1.08, 37.04], [0.84, 2.51, 36.77], [2.99, 2.52, 35.54], [1.05, 1.08, 35.23], [4.31, 1.08, 35.03], [1.59, 2.52, 33.89], [4.83, 2.51, 33.67], [2.88, 1.08, 33.28], [4.94, 1.09, 32.17], [1.24, 2.51, 31.86], [3.87, 2.51, 31.3], [2.33, 1.07, 31.03], [0.24, 1.07, 29.88], [2.24, 2.49, 29.51], [4.18, 2.51, 29.15], [1.6, 1.04, 28.25], [3.58, 0.99, 28.02], [0.43, 2.46, 27.68], [3.4, 5.39, 37.6], [2.07, 3.95, 37.46], [4.59, 3.95, 37.04], [0.84, 5.39, 36.77], [2.99, 5.39, 35.54], [1.05, 3.95, 35.23], [4.31, 3.95, 35.03], [1.59, 5.39, 33.89], [4.83, 5.39, 33.67], [2.88, 3.95, 33.28], [4.93, 3.95, 32.16], [1.24, 5.39, 31.86], [3.87, 5.39, 31.3], [2.34, 3.95, 31.03], [0.21, 3.94, 29.87], [2.25, 5.39, 29.53], [4.2, 5.39, 29.14], [1.58, 3.91, 28.3], [3.56, 3.95, 27.91], [0.54, 5.39, 27.72], [3.4, 8.26, 37.6], [2.07, 6.82, 37.46], [4.59, 6.82, 37.04], [0.84, 8.26, 36.77], [2.99, 8.26, 35.54], [1.05, 6.82, 35.23], [4.31, 6.82, 35.03], [1.59, 8.26, 33.89], [4.83, 8.26, 33.67], [2.88, 6.83, 33.28], [4.93, 6.82, 32.16], [1.24, 8.26, 31.86], [3.87, 8.26, 31.3], [2.34, 6.83, 31.03], [0.21, 6.83, 29.87], [2.24, 8.29, 29.51], [4.18, 8.27, 29.15], [1.59, 6.86, 28.3], [3.56, 6.82, 27.91], [0.43, 8.32, 27.68], [3.4, 11.13, 37.6], [2.07, 9.7, 37.46], [4.59, 9.7, 37.04], [0.84, 11.13, 36.77], [2.99, 11.14, 35.54], [1.05, 9.7, 35.23], [4.31, 9.7, 35.03], [1.59, 11.14, 33.89], [4.83, 11.13, 33.67], [2.88, 9.7, 33.28], [4.94, 9.69, 32.17], [1.24, 11.12, 31.89], [3.85, 11.13, 31.34], [2.33, 9.71, 31.03], [0.24, 9.71, 29.89], [2.23, 11.17, 29.53], [4.19, 11.15, 29.34], [1.6, 9.74, 28.25], [3.58, 9.79, 28.02], [0.37, 11.19, 27.78], [3.4, 14.01, 37.6], [2.07, 12.57, 37.46], [4.59, 12.57, 37.04], [0.84, 14.01, 36.77], [2.99, 14.01, 35.54], [1.05, 12.57, 35.23], [4.31, 12.57, 35.03], [1.59, 14.01, 33.89], [4.83, 14.01, 33.67], [2.88, 12.57, 33.28], [4.94, 12.57, 32.16], [1.24, 14.02, 31.88], [3.85, 14.02, 31.34], [2.32, 12.57, 31.03], [0.27, 12.57, 29.91], [2.23, 13.97, 29.53], [4.19, 13.99, 29.34], [1.71, 12.57, 28.04], [3.7, 12.57, 27.97], [0.37, 13.95, 27.78]], "largest_force_eV_per_A": 0.038}, "run_times": ["structure search with the learned potential PET-MAD and D3 (260 atoms): 776 s on 16 vCPUs (AMD EPYC).", "r²SCAN+rVV10 potentials and edges of a bulk crystal in our DFT code (20 atoms): 5 s on 16 vCPUs (AMD EPYC).", "HSE06 band edges of a bulk crystal in our DFT code (20 atoms): 11 s on 16 vCPUs (AMD EPYC).", "r²SCAN+rVV10 relaxation of a slab in our DFT code, 5 runs (100 to 260 atoms): 127 to 2,823 s each on 16 vCPUs (AMD EPYC).", "r²SCAN+rVV10 single point of a slab in our DFT code, 5 runs (100 to 260 atoms): 74 to 678 s each on 16 vCPUs (Intel Xeon)."]}